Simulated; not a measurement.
{"series": "Diffusion of N along the Σ9 (221)[1-10] symmetric tilt boundary of metals", "what_changes": "the host", "about": "These values are gathered from the members' own records, and the series may have further members that aren't given here. A pair of members is compared in the methods that have both. The methods disagree on it if two put it in opposite orders, each by more than any stated margin, and it's otherwise too close to tell if one is within that margin. Signs are counted likewise. A percentage is null where the mean size is within the margin. Agreement between methods doesn't show that they're right.", "quantities": [{"quantity": "activation energy in the easiest direction, in eV", "methods_and_checks": [{"for": ["Co (fcc)"], "about": "Each activation energy counts from the lowest state in its own cell, so a boundary that binds the mover can have a higher one than the crystal and still carry more. H, B, C, N and O were made to travel only as interstitials. This sort missed its lab check, of activation energies in metals. Differences between guests in one metal were off by 0.41 eV, or 148% of their measured size. Differences between metals' self-diffusion were off by 0.50 eV, or 54% of their measured size. Most guests' measurements are of the triple product, which includes segregation, and were compared with the route's top over the guest in the perfect crystal. The median of three of our higher-energy boundaries stood for a polycrystal. Each was taken in its easiest direction, though a real polycrystal needs the harder ones too."}, {"for": ["Cu (fcc)", "Mo (bcc)", "Rh (fcc)", "W (bcc)", "Ir (fcc)"], "about": "r²SCAN forms and saddles in the DFT code, from a learned potential's search, with the other methods as single points on those structures, scaled to their own lattices. They're at 0 K, with one defect in a small periodic cell. Each activation energy counts from the lowest state in its own cell, so a boundary that binds the mover can have a higher one than the crystal and still carry more. H, B, C, N and O were made to travel only as interstitials. This sort missed its lab check, of activation energies in metals. Differences between guests in one metal were off by 0.41 eV, or 148% of their measured size. Differences between metals' self-diffusion were off by 0.50 eV, or 54% of their measured size. Most guests' measurements are of the triple product, which includes segregation, and were compared with the route's top over the guest in the perfect crystal. The median of three of our higher-energy boundaries stood for a polycrystal. Each was taken in its easiest direction, though a real polycrystal needs the harder ones too."}], "members": [{"member": "Co (fcc)"}, {"member": "Cu (fcc)", "r²SCAN": 0.27, "PBEsol": 0.25, "RPBE": 0.21}, {"member": "Mo (bcc)", "r²SCAN": 1.24, "PBEsol": 1.29, "RPBE": 1.14}, {"member": "Rh (fcc)", "r²SCAN": 0.67, "PBEsol": 0.65, "RPBE": 0.62}, {"member": "W (bcc)", "note": "For N as an interstitial, at the boundary: in this narrow cell it can travel through its periodic image, by a closed row of displaced atoms or by leaving a part of itself behind, which is no lone defect's route. Such forms, and the hops whose proposed paths do so, were set aside. ", "r²SCAN": 1.66, "PBEsol": 1.66, "RPBE": 1.61}, {"member": "Ir (fcc)", "r²SCAN": 0.69, "PBEsol": 0.66, "RPBE": 0.61}]}, {"quantity": "segregation energy of the lowest state, in eV (negative where it's bound)", "methods_and_checks": [{"for": ["Co (fcc)"], "about": "Each activation energy counts from the lowest state in its own cell, so a boundary that binds the mover can have a higher one than the crystal and still carry more. H, B, C, N and O were made to travel only as interstitials. This sort missed its lab check, of activation energies in metals. Differences between guests in one metal were off by 0.41 eV, or 148% of their measured size. Differences between metals' self-diffusion were off by 0.50 eV, or 54% of their measured size. Most guests' measurements are of the triple product, which includes segregation, and were compared with the route's top over the guest in the perfect crystal. The median of three of our higher-energy boundaries stood for a polycrystal. Each was taken in its easiest direction, though a real polycrystal needs the harder ones too."}, {"for": ["Cu (fcc)", "Mo (bcc)", "Rh (fcc)", "W (bcc)", "Ir (fcc)"], "about": "r²SCAN forms and saddles in the DFT code, from a learned potential's search, with the other methods as single points on those structures, scaled to their own lattices. They're at 0 K, with one defect in a small periodic cell. Each activation energy counts from the lowest state in its own cell, so a boundary that binds the mover can have a higher one than the crystal and still carry more. H, B, C, N and O were made to travel only as interstitials. This sort missed its lab check, of activation energies in metals. Differences between guests in one metal were off by 0.41 eV, or 148% of their measured size. Differences between metals' self-diffusion were off by 0.50 eV, or 54% of their measured size. Most guests' measurements are of the triple product, which includes segregation, and were compared with the route's top over the guest in the perfect crystal. The median of three of our higher-energy boundaries stood for a polycrystal. Each was taken in its easiest direction, though a real polycrystal needs the harder ones too."}], "members": [{"member": "Co (fcc)"}, {"member": "Cu (fcc)", "r²SCAN": -0.58, "PBEsol": -0.61, "RPBE": -0.39}, {"member": "Mo (bcc)", "r²SCAN": -2.38, "PBEsol": -2.35, "RPBE": -2.21}, {"member": "Rh (fcc)", "r²SCAN": -1.09, "PBEsol": -1.09, "RPBE": -0.94}, {"member": "W (bcc)", "note": "For N as an interstitial, at the boundary: in this narrow cell it can travel through its periodic image, by a closed row of displaced atoms or by leaving a part of itself behind, which is no lone defect's route. Such forms, and the hops whose proposed paths do so, were set aside. ", "r²SCAN": -3.24, "PBEsol": -3.26, "RPBE": -3.09}, {"member": "Ir (fcc)", "r²SCAN": -1.14, "PBEsol": -1.39, "RPBE": -1.08}]}, {"quantity": "activation energy in the easiest direction less the perfect crystal's, in eV", "methods_and_checks": [{"for": ["Co (fcc)"], "about": "Each activation energy counts from the lowest state in its own cell, so a boundary that binds the mover can have a higher one than the crystal and still carry more. H, B, C, N and O were made to travel only as interstitials. This sort missed its lab check, of activation energies in metals. Differences between guests in one metal were off by 0.41 eV, or 148% of their measured size. Differences between metals' self-diffusion were off by 0.50 eV, or 54% of their measured size. Most guests' measurements are of the triple product, which includes segregation, and were compared with the route's top over the guest in the perfect crystal. The median of three of our higher-energy boundaries stood for a polycrystal. Each was taken in its easiest direction, though a real polycrystal needs the harder ones too."}, {"for": ["Cu (fcc)", "Mo (bcc)", "Rh (fcc)", "W (bcc)", "Ir (fcc)"], "about": "r²SCAN forms and saddles in the DFT code, from a learned potential's search, with the other methods as single points on those structures, scaled to their own lattices. They're at 0 K, with one defect in a small periodic cell. Each activation energy counts from the lowest state in its own cell, so a boundary that binds the mover can have a higher one than the crystal and still carry more. H, B, C, N and O were made to travel only as interstitials. This sort missed its lab check, of activation energies in metals. Differences between guests in one metal were off by 0.41 eV, or 148% of their measured size. Differences between metals' self-diffusion were off by 0.50 eV, or 54% of their measured size. Most guests' measurements are of the triple product, which includes segregation, and were compared with the route's top over the guest in the perfect crystal. The median of three of our higher-energy boundaries stood for a polycrystal. Each was taken in its easiest direction, though a real polycrystal needs the harder ones too."}], "members": [{"member": "Co (fcc)"}, {"member": "Cu (fcc)", "r²SCAN": -0.81, "PBEsol": -0.83, "RPBE": -0.65}, {"member": "Mo (bcc)", "r²SCAN": 0.45, "PBEsol": 0.5, "RPBE": 0.46}, {"member": "Rh (fcc)", "r²SCAN": -0.56, "PBEsol": -0.75, "RPBE": -0.51}, {"member": "W (bcc)", "note": "For N as an interstitial, at the boundary: in this narrow cell it can travel through its periodic image, by a closed row of displaced atoms or by leaving a part of itself behind, which is no lone defect's route. Such forms, and the hops whose proposed paths do so, were set aside. ", "r²SCAN": 0.84, "PBEsol": 0.89, "RPBE": 0.93}, {"member": "Ir (fcc)", "r²SCAN": -1.57, "PBEsol": -1.44, "RPBE": -1.4}]}, {"quantity": "activation energy of that mover's dilute flux in the easiest direction less the perfect crystal's, in eV (with the segregation energy counted)", "methods_and_checks": [{"for": ["Co (fcc)"], "about": "Each activation energy counts from the lowest state in its own cell, so a boundary that binds the mover can have a higher one than the crystal and still carry more. H, B, C, N and O were made to travel only as interstitials. This sort missed its lab check, of activation energies in metals. Differences between guests in one metal were off by 0.41 eV, or 148% of their measured size. Differences between metals' self-diffusion were off by 0.50 eV, or 54% of their measured size. Most guests' measurements are of the triple product, which includes segregation, and were compared with the route's top over the guest in the perfect crystal. The median of three of our higher-energy boundaries stood for a polycrystal. Each was taken in its easiest direction, though a real polycrystal needs the harder ones too."}, {"for": ["Cu (fcc)", "Mo (bcc)", "Rh (fcc)", "W (bcc)", "Ir (fcc)"], "about": "r²SCAN forms and saddles in the DFT code, from a learned potential's search, with the other methods as single points on those structures, scaled to their own lattices. They're at 0 K, with one defect in a small periodic cell. Each activation energy counts from the lowest state in its own cell, so a boundary that binds the mover can have a higher one than the crystal and still carry more. H, B, C, N and O were made to travel only as interstitials. This sort missed its lab check, of activation energies in metals. Differences between guests in one metal were off by 0.41 eV, or 148% of their measured size. Differences between metals' self-diffusion were off by 0.50 eV, or 54% of their measured size. Most guests' measurements are of the triple product, which includes segregation, and were compared with the route's top over the guest in the perfect crystal. The median of three of our higher-energy boundaries stood for a polycrystal. Each was taken in its easiest direction, though a real polycrystal needs the harder ones too."}], "members": [{"member": "Co (fcc)"}, {"member": "Cu (fcc)", "r²SCAN": -1.39, "PBEsol": -1.44, "RPBE": -1.04}, {"member": "Mo (bcc)", "r²SCAN": -1.93, "PBEsol": -1.85, "RPBE": -1.75}, {"member": "Rh (fcc)", "r²SCAN": -1.65, "PBEsol": -1.84, "RPBE": -1.45}, {"member": "W (bcc)", "note": "For N as an interstitial, at the boundary: in this narrow cell it can travel through its periodic image, by a closed row of displaced atoms or by leaving a part of itself behind, which is no lone defect's route. Such forms, and the hops whose proposed paths do so, were set aside. ", "r²SCAN": -2.4, "PBEsol": -2.37, "RPBE": -2.16}, {"member": "Ir (fcc)", "r²SCAN": -2.71, "PBEsol": -2.83, "RPBE": -2.47}]}]}